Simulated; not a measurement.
{"material": "I-42d CuAlS₂(101) on Pnma Ca₂SiO₄(010)", "family": "junctions of semiconductors and insulators", "design": {"substrate": "Ca2SiO4", "film": "CuAlS2", "fit": 1}, "method": "One abrupt interface between two stoichiometric slabs in vacuum, at 0 K, with the film strained to the substrate. Indices are on the axes of each space group's standard setting. Each crystal was relaxed beforehand in r²SCAN+rVV10 in VASP. The learned potential PET-MAD ranked its faces and endings, and with D3 chose the arrangement, and but for magnetic metals and some other magnets set the film's thinning and inner displacements and each slab's far face, which DFT holds as they are. r²SCAN+rVV10 in our DFT code (PAW, 480 eV, dipole correction) relaxed up to 6 Å on each side of the interface, and the same atoms of each slab alone, for up to three pairs of endings. The values are those of the pair with the highest work of separation less the cost of its two cuts, which is the potential's less what the bare slabs gain in DFT. Band edges are those of the unstrained bulk crystals in HSE06, plus any spin–orbit shift from r²SCAN in VASP, lined up by the atoms' potentials in each slab's middle, and followed to the interface along any field there.", "check_against_measurements": {"summary": "The valence offsets were compared with published measurements on 103 pairs, whatever face was measured, and the conduction offsets on 40, many of them derived from measured gaps. They were 0.91 and 0.93 eV off (root mean square). Half of the valence offsets were within 0.38 eV, but 19 missed by over 1 eV, and the worst by 3.9 eV. Sorted afterwards, those with a face that is said to be made neutral by a partly filled plane, or with a warning of a field, did no better than predicting no change, and those with a gap of over 6 eV were about 1.2 eV off. The work and the dipole are unchecked. About a fifth of the library was added after this comparison: most of its magnets, ordered alloys and semimetals, every crystal of over 24 atoms, and those with Pr, Nd or a noble gas.", "properties": {"valence offset": {"bar": "missed, with a mean error in a change of 0.92 eV, against a bar of 0.35 and 1.76 for predicting no change", "least_change_taken_as_resolved": "0.95 eV"}, "conduction offset": {"bar": "missed, with a mean error in a change of 0.70 eV, against a bar of 0.35 and 1.42 for predicting no change", "least_change_taken_as_resolved": "0.95 eV"}}}, "known_limit": "Our DFT code often warns that a k-mesh, which is shifted off Γ, lacks the crystal's symmetry. For 107 bulk crystals with that warning, the HSE06 gaps were within 0.1 eV of VASP's. Its effect on the slabs is untested.", "warnings": ["Only those faces of Ca₂SiO₄ that have small cells were tried, so it may have one of lower energy.", "Nothing tests how far the two crystals would react in time, or whether this interface could be grown. Other faces, endings or oxygen contents can give very different values."], "caution": "Some of these results are doubtful; see the notes after them.", "substrate": {"formula": "Ca2SiO4", "space_group": "Pnma", "lattice_lengths_A": [11.174, 6.745, 5.072], "face": "(010)", "cells_in_the_ending": 1, "outer_planes_before_relaxing": "Ca, O₂ at 0.4 Å, Ca₂Si₂O₄ at 1.7 Å (the cut goes through a plane of Ca₂, and leaves it partly filled, with Ca)", "on_the_relaxed_bare_face": "each element's outermost atom lies at a depth of 0.0 Å for Ca, 0.0 Å for O and 1.4 Å for Si", "hse06_gap_eV": 5.93, "r2scan_rvv10_gap_without_spin_orbit_coupling_eV": 4.7, "spin_orbit_coupling_included": false, "bare_ionisation_energy_eV": 6.4, "bare_electron_affinity_eV": 0.47}, "film": {"formula": "CuAlS2", "space_group": "I-42d", "lattice_lengths_A": [5.277, 5.277, 10.446], "face": "(101)", "cells_in_the_ending": 1, "outer_planes_before_relaxing": "S, Al at 0.6 Å, S at 1.1 Å, Al at 1.7 Å", "on_the_relaxed_bare_face": "each element's outermost atom lies at a depth of 0.0 Å for S, 1.1 Å for Al and 3.0 Å for Cu", "note": "The lattice lengths are the unstrained crystal's, and the bare levels the strained film's.", "hse06_gap_eV": 3.14, "r2scan_rvv10_gap_without_spin_orbit_coupling_eV": 2.24, "spin_orbit_coupling_included": true, "bare_ionisation_energy_eV": 6.34, "bare_electron_affinity_eV": 3.21}, "fit": "2 cells of CuAlS₂(101) on 1 of Ca₂SiO₄(010), with [010] along [001], in 56.7 Å² and 148 atoms; the film is strained by −3.9% and −4.5% in the plane and +4.2% along its normal", "values": {"valence_offset_eV": 2.95, "conduction_offset_eV": 0.15, "work_of_separation_J_per_m2": 1.79, "shortest_distance_across_A": 1.76, "interface_dipole_eV": 2.89, "alignment": "staggered (type II), with the lower conduction edge in Ca₂SiO₄ and the higher valence edge in CuAlS₂"}, "standard_errors": {}, "definitions": {"valence_offset_eV": "The film's valence edge less the substrate's.", "conduction_offset_eV": "The film's conduction edge less the substrate's.", "work_of_separation_J_per_m2": "The energy to part the interface into two relaxed slabs, with the film still strained.", "shortest_distance_across_A": "The shortest distance between an atom of the substrate and one of the film.", "interface_dipole_eV": "How far joining raises the film's levels against the substrate's, from where a common vacuum level puts them."}, "search": ["the learned potential PET-MAD, with D3's dispersion, relaxed 64 placings of 2 pairs of endings, and has a work of separation of 1.87 J/m² for this one", "Ca₂SiO₄ ends, before relaxing and in one cell of its face, in Ca, O₂ at 0.4 Å, Ca₂Si₂O₄ at 1.7 Å (the cut goes through a plane of Ca₂, and leaves it partly filled, with Ca)", "CuAlS₂ ends, before relaxing and in one cell of its face, in S, Al at 0.6 Å, S at 1.1 Å, Al at 1.7 Å"], "other_endings": ["in the same DFT with CuAlS₂ ending in Cu, S at 0.6 Å, Cu at 1.2 Å, S at 1.8 Å, which ranks 0.85 J/m² behind: valence offset +1.42 eV, conduction offset −1.37 eV, dipole +1.16 eV and work of separation 0.94 J/m², with a bare ionisation energy of 6.13 eV for CuAlS₂ and Cu–O nearest across (its joined cell's furthest atom, of Cu, moved 0.99 Å)"], "bonding": "shortest distance across 1.76 Å (Al–O, the film's atom first); contacts within 1.17 times their covalent radii and 0.7 Å of both atoms' shortest: Al–O 3.5 per nm² at 1.76–1.81 Å, S–Ca 7.1 per nm² at 2.63–2.93 Å", "structure": {"cell_A": [[5.072, 0.0, 0.0], [0.0, 11.174, 0.0], [0.0, 0.0, 53.76]], "symbols": "Ca O O Ca Ca Si Si O O O O O O Ca Ca O O Ca Ca Si Si O O O O O O Ca Ca O O Ca Ca Si Si O O O O O O Ca Ca O O Ca Ca Si Si O O O O O O Ca Ca O O Ca Ca Si Si O O O O O O Ca Ca O O Ca Ca Si Si O O O O O O Ca Cu S Cu S Al S Al S Cu S Cu S Al S Al S Cu S Cu S Al S Al S Cu S Cu S Al S Al S Cu S Cu S Al S Al S Cu S Cu S Al S Al S Cu S Cu S Al S Al S Cu S Cu S Al S Al S", "substrate_atoms": 84, "positions_from_the_learned_potential_A": [[4.86, 10.66, 7.14], [4.6, 8.24, 7.63], [3.61, 1.5, 7.16], [4.94, 3.19, 8.52], [2.58, 8.6, 8.91], [2.82, 1.03, 8.5], [4.88, 6.88, 8.58], [4.28, 5.37, 8.29], [3.41, 10.69, 8.74], [1.18, 0.95, 8.41], [1.39, 6.76, 8.78], [3.42, 1.92, 9.75], [4.05, 7.29, 9.99], [2.63, 5.45, 10.03], [5.04, 0.12, 10.3], [1.41, 9.44, 10.64], [0.97, 3.67, 10.56], [5.06, 7.98, 11.91], [2.58, 2.48, 11.94], [2.15, 10.13, 11.93], [0.38, 4.49, 11.88], [1.09, 5.97, 11.85], [1.51, 0.48, 11.95], [3.77, 10.17, 11.9], [3.83, 4.51, 11.89], [1.03, 3.77, 13.22], [1.51, 9.35, 13.22], [0.0, 0.0, 13.59], [2.54, 5.59, 13.59], [4.04, 7.41, 13.96], [3.56, 1.82, 13.96], [0.05, 3.14, 15.28], [2.48, 8.72, 15.28], [2.9, 1.08, 15.28], [4.71, 6.67, 15.28], [4.05, 5.15, 15.28], [3.56, 10.74, 15.28], [1.28, 1.04, 15.28], [1.26, 6.63, 15.28], [3.56, 1.82, 16.59], [4.04, 7.41, 16.59], [2.54, 5.59, 16.96], [0.0, 0.0, 16.96], [1.51, 9.35, 17.33], [1.03, 3.77, 17.33], [5.02, 8.04, 18.65], [2.59, 2.45, 18.65], [2.17, 10.09, 18.65], [0.37, 4.51, 18.65], [1.03, 6.02, 18.65], [1.51, 0.44, 18.65], [3.8, 10.13, 18.65], [3.81, 4.55, 18.65], [1.03, 3.77, 19.96], [1.51, 9.35, 19.96], [0.0, 0.0, 20.33], [2.54, 5.59, 20.33], [4.04, 7.41, 20.71], [3.56, 1.82, 20.71], [0.02, 3.12, 21.98], [2.52, 8.77, 22.01], [2.91, 1.1, 22.02], [4.68, 6.65, 22.01], [4.02, 5.13, 22.03], [3.59, 10.78, 22.06], [1.29, 1.08, 22.02], [1.23, 6.6, 22.03], [3.54, 1.91, 23.31], [3.99, 7.36, 23.33], [2.45, 5.57, 23.68], [0.08, 0.13, 23.82], [1.56, 9.34, 24.04], [0.81, 3.63, 24.3], [0.04, 8.15, 25.17], [2.5, 2.38, 25.27], [2.38, 10.07, 25.29], [0.12, 4.55, 25.46], [0.87, 6.0, 25.31], [1.72, 0.36, 25.38], [3.96, 10.03, 25.11], [3.58, 4.63, 25.47], [0.58, 4.03, 26.99], [2.07, 9.1, 26.61], [2.28, 5.77, 27.07], [4.3, 9.16, 45.98], [2.78, 7.86, 46.62], [4.16, 6.68, 45.36], [0.73, 10.24, 44.94], [2.02, 8.41, 44.59], [0.66, 6.79, 43.79], [4.45, 10.63, 43.17], [3.15, 8.92, 42.66], [4.51, 7.25, 41.94], [0.62, 11.11, 41.37], [2.01, 9.43, 40.77], [0.63, 7.76, 40.09], [1.96, 6.07, 39.55], [3.19, 9.97, 38.91], [4.49, 8.29, 38.28], [3.17, 6.6, 37.73], [2.01, 10.52, 37.06], [0.62, 8.84, 36.46], [2.01, 7.15, 35.86], [3.17, 11.08, 35.18], [4.49, 9.39, 34.64], [3.19, 7.7, 34.0], [4.47, 5.99, 33.4], [0.59, 9.91, 32.8], [2.02, 8.28, 32.14], [0.65, 6.52, 31.63], [4.53, 10.29, 30.82], [3.01, 8.7, 30.15], [4.35, 6.94, 29.92], [0.61, 10.94, 28.99], [1.67, 9.15, 28.3], [0.28, 7.39, 28.02], [1.77, 3.57, 45.98], [0.24, 2.27, 46.62], [1.63, 1.09, 45.36], [3.26, 4.65, 44.94], [4.56, 2.82, 44.59], [3.2, 1.2, 43.79], [1.92, 5.04, 43.17], [0.61, 3.33, 42.66], [1.97, 1.66, 41.94], [3.16, 5.53, 41.37], [4.54, 3.84, 40.77], [3.17, 2.18, 40.09], [4.49, 0.48, 39.55], [0.65, 4.39, 38.91], [1.96, 2.71, 38.28], [0.63, 1.01, 37.73], [4.55, 4.94, 37.06], [3.16, 3.25, 36.46], [4.54, 1.57, 35.86], [0.63, 5.49, 35.18], [1.96, 3.8, 34.64], [0.65, 2.12, 34.0], [1.95, 0.41, 33.34], [3.21, 4.25, 32.86], [4.56, 2.57, 32.1], [3.21, 0.85, 31.54], [1.87, 4.72, 31.11], [0.75, 2.98, 30.28], [2.08, 1.3, 29.64], [3.33, 5.05, 29.38], [4.72, 3.5, 28.42], [3.33, 1.87, 27.86]], "relaxed_positions_A": [[4.86, 10.66, 7.14], [4.6, 8.24, 7.63], [3.61, 1.5, 7.16], [4.94, 3.19, 8.52], [2.58, 8.6, 8.91], [2.82, 1.03, 8.5], [4.88, 6.88, 8.58], [4.28, 5.37, 8.29], [3.41, 10.69, 8.74], [1.18, 0.95, 8.41], [1.39, 6.76, 8.78], [3.42, 1.92, 9.75], [4.05, 7.29, 9.99], [2.63, 5.45, 10.03], [5.04, 0.12, 10.3], [1.41, 9.44, 10.64], [0.97, 3.67, 10.56], [5.06, 7.98, 11.91], [2.58, 2.48, 11.94], [2.15, 10.13, 11.93], [0.38, 4.49, 11.88], [1.09, 5.97, 11.85], [1.51, 0.48, 11.95], [3.77, 10.17, 11.9], [3.83, 4.51, 11.89], [1.03, 3.77, 13.22], [1.51, 9.35, 13.22], [0.0, 0.0, 13.59], [2.54, 5.59, 13.59], [4.04, 7.41, 13.96], [3.56, 1.82, 13.96], [0.05, 3.14, 15.28], [2.48, 8.72, 15.28], [2.9, 1.08, 15.28], [4.71, 6.67, 15.28], [4.05, 5.15, 15.28], [3.56, 10.74, 15.28], [1.28, 1.04, 15.28], [1.26, 6.63, 15.28], [3.56, 1.82, 16.59], [4.04, 7.41, 16.59], [2.54, 5.59, 16.96], [0.0, 0.0, 16.96], [1.51, 9.35, 17.33], [1.03, 3.77, 17.33], [5.02, 8.04, 18.65], [2.59, 2.45, 18.65], [2.17, 10.09, 18.65], [0.37, 4.51, 18.65], [1.03, 6.02, 18.65], [1.51, 0.44, 18.65], [3.8, 10.13, 18.65], [3.81, 4.55, 18.65], [1.03, 3.77, 19.96], [1.51, 9.35, 19.96], [0.0, 0.0, 20.33], [2.54, 5.59, 20.33], [4.04, 7.41, 20.71], [3.56, 1.82, 20.71], [0.02, 3.12, 21.99], [2.51, 8.76, 22.03], [2.91, 1.09, 22.02], [4.68, 6.64, 22.02], [4.01, 5.12, 22.02], [3.59, 10.77, 22.05], [1.28, 1.07, 22.01], [1.23, 6.59, 22.02], [3.53, 1.91, 23.31], [3.99, 7.35, 23.33], [2.45, 5.56, 23.68], [0.08, 0.14, 23.83], [1.53, 9.34, 24.03], [0.81, 3.64, 24.29], [0.03, 8.15, 25.2], [2.49, 2.4, 25.3], [2.36, 10.06, 25.28], [0.14, 4.56, 25.45], [0.89, 6.01, 25.29], [1.72, 0.37, 25.36], [3.94, 10.02, 25.07], [3.59, 4.65, 25.46], [0.61, 4.03, 26.97], [2.07, 9.08, 26.58], [2.29, 5.8, 27.07], [4.32, 9.11, 46.0], [2.79, 7.81, 46.63], [4.18, 6.63, 45.37], [0.74, 10.19, 44.95], [2.04, 8.36, 44.6], [0.68, 6.74, 43.8], [4.47, 10.58, 43.18], [3.16, 8.87, 42.67], [4.53, 7.2, 41.96], [0.64, 11.06, 41.38], [2.03, 9.38, 40.79], [0.65, 7.72, 40.11], [1.97, 6.02, 39.56], [3.21, 9.93, 38.92], [4.51, 8.25, 38.29], [3.19, 6.55, 37.74], [2.03, 10.48, 37.07], [0.64, 8.79, 36.47], [2.03, 7.11, 35.88], [3.19, 11.03, 35.2], [4.51, 9.34, 34.65], [3.21, 7.66, 34.01], [4.5, 5.95, 33.41], [0.61, 9.87, 32.8], [2.03, 8.23, 32.16], [0.66, 6.49, 31.62], [4.54, 10.27, 30.82], [3.01, 8.67, 30.15], [4.35, 6.92, 29.94], [0.62, 10.92, 28.96], [1.68, 9.14, 28.29], [0.27, 7.38, 28.02], [1.78, 3.53, 46.0], [0.26, 2.22, 46.63], [1.65, 1.05, 45.37], [3.28, 4.6, 44.95], [4.58, 2.77, 44.6], [3.22, 1.15, 43.8], [1.94, 5.0, 43.18], [0.63, 3.29, 42.67], [1.99, 1.62, 41.96], [3.17, 5.48, 41.38], [4.56, 3.79, 40.79], [3.19, 2.13, 40.11], [4.51, 0.44, 39.56], [0.67, 4.34, 38.92], [1.98, 2.66, 38.29], [0.65, 0.96, 37.74], [4.57, 4.89, 37.07], [3.17, 3.21, 36.47], [4.56, 1.52, 35.88], [0.65, 5.44, 35.2], [1.97, 3.75, 34.65], [0.67, 2.07, 34.01], [1.97, 0.37, 33.35], [3.23, 4.22, 32.86], [4.57, 2.53, 32.12], [3.22, 0.82, 31.54], [1.9, 4.69, 31.11], [0.76, 2.96, 30.28], [2.09, 1.28, 29.64], [3.34, 5.04, 29.36], [4.75, 3.49, 28.42], [3.35, 1.87, 27.86]], "largest_force_eV_per_A": 0.032}, "notes_on_the_results": {"warnings": ["Ca₂SiO₄'s bare levels, and so the dipole, are those of its partly filled plane, and may be far from a real surface's. So may the line-up, where the crystals hardly bond.", "In the slab of CuAlS₂, the elements' potentials have shifted from the bulk's by amounts that differ by 0.31 eV, and their mean places its edges."]}, "run_times": ["structure search with the learned potential PET-MAD and D3 (148 atoms): 317 s on 16 vCPUs (AMD EPYC).", "r²SCAN+rVV10 potentials and edges of a bulk crystal in our DFT code, 2 runs (8 to 28 atoms): 6 to 15 s each on 16 vCPUs (AMD EPYC).", "HSE06 band edges of a bulk crystal in our DFT code (28 atoms): 21 s on 60 vCPUs (AMD EPYC).", "HSE06 band edges of a bulk crystal in our DFT code (8 atoms): 15 s on 16 vCPUs (AMD EPYC).", "r²SCAN+rVV10 relaxation of a slab in our DFT code, 5 runs (64 to 148 atoms): 92 to 942 s each on 16 vCPUs (Intel Xeon).", "r²SCAN+rVV10 single point of a slab in our DFT code, 5 runs (64 to 148 atoms): 29 to 224 s each on 16 vCPUs (AMD EPYC, Intel Xeon)."]}